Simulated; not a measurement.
{"series": "Substitutional Cr at the prismatic ⟨a⟩ edge dislocation in hcp elements", "what_changes": "the host", "about": "These values are gathered from the members' own records, and the series may have further members that aren't given here. A pair of members is compared in the methods that have both. The methods disagree on it if two put it in opposite orders, each by more than any stated margin, and it's otherwise too close to tell if one is within that margin. Signs are counted likewise. A percentage is null where the mean size is within the margin. Agreement between methods doesn't show that they're right.", "quantities": [{"quantity": "the binding energy at the best place found, in eV (positive for attraction)", "methods_and_checks": ["Plane-wave PAW DFT, on periodic arrays of dislocations 1 to 4 nm apart. PBEsol relaxed the structures, or RPBE those of Fe, Co and Ni, and the other methods are single points. This kind of calculation narrowly missed its check against measurements. r²SCAN gave 9 of 13 bindings within a factor of 1.5 (median error 18%), while H in Al, N in Fe, O in Ta and Ag in Al were 36 to 70% too weak. Differences between like cases had 13 of 16 signs right, but a median error of 53%, where 50% was allowed. That covers only the hosts Al, Fe, Ni, Cu, Ag, Ta and W."], "members": [{"member": "Ti", "note": "Its record lists doubts."}, {"member": "Co", "note": "Its record lists doubts.", "r²SCAN": 0.7}, {"member": "Zr", "note": "Its record lists doubts.", "r²SCAN": 0.2}, {"member": "Ru"}]}]}